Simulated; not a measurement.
{"material": "F-43m BAs(110) on Fd-3m Lu₂Ti₂O₇(110)", "family": "junctions of semiconductors and insulators", "design": {"substrate": "Lu2Ti2O7", "film": "BAs", "fit": 1}, "method": "One abrupt interface between two stoichiometric slabs in vacuum, at 0 K, with the film strained to the substrate. Indices are on the axes of each space group's standard setting. Each crystal was relaxed beforehand in r²SCAN+rVV10 in VASP. The learned potential PET-MAD ranked its faces and endings, and with D3 chose the arrangement, and but for magnetic metals and some other magnets set the film's thinning and inner displacements and each slab's far face, which DFT holds as they are. r²SCAN+rVV10 in our DFT code (PAW, 480 eV, dipole correction) relaxed up to 6 Å on each side of the interface, and the same atoms of each slab alone, for up to three pairs of endings. The values are those of the pair with the highest work of separation less the cost of its two cuts, which is the potential's less what the bare slabs gain in DFT. Band edges are those of the unstrained bulk crystals in HSE06, plus any spin–orbit shift from r²SCAN in VASP, lined up by the atoms' potentials in each slab's middle, and followed to the interface along any field there.", "check_against_measurements": {"summary": "The valence offsets were compared with published measurements on 103 pairs, whatever face was measured, and the conduction offsets on 40, many of them derived from measured gaps. They were 0.91 and 0.93 eV off (root mean square). Half of the valence offsets were within 0.38 eV, but 19 missed by over 1 eV, and the worst by 3.9 eV. Sorted afterwards, those with a face that is said to be made neutral by a partly filled plane, or with a warning of a field, did no better than predicting no change, and those with a gap of over 6 eV were about 1.2 eV off. The work and the dipole are unchecked. About a fifth of the library was added after this comparison: most of its magnets, ordered alloys and semimetals, every crystal of over 24 atoms, and those with Pr, Nd or a noble gas.", "properties": {"valence offset": {"bar": "missed, with a mean error in a change of 0.92 eV, against a bar of 0.35 and 1.76 for predicting no change", "least_change_taken_as_resolved": "0.95 eV"}, "conduction offset": {"bar": "missed, with a mean error in a change of 0.70 eV, against a bar of 0.35 and 1.42 for predicting no change", "least_change_taken_as_resolved": "0.95 eV"}}}, "known_limit": "Where our DFT code holds a lanthanide's 4f shell in the core, it uses pslibrary's PAW files with an added f projector. That projector was set by agreement with VASP, so a repeat in VASP isn't wholly independent. Our DFT code often warns that a k-mesh, which is shifted off Γ, lacks the crystal's symmetry. For 107 bulk crystals with that warning, the HSE06 gaps were within 0.1 eV of VASP's. Its effect on the slabs is untested.", "warnings": ["The 4f electrons of Lu are held in the core, as for a trivalent atom, by pslibrary's PAW files with an added f projector that was set by agreement with VASP.", "Nothing tests how far the two crystals would react in time, or whether this interface could be grown. Other faces, endings or oxygen contents can give very different values."], "caution": "Some of these results are doubtful; see the notes after them.", "substrate": {"formula": "Lu2Ti2O7", "space_group": "Fd-3m", "lattice_lengths_A": [9.937, 9.937, 9.937], "face": "(110)", "cells_in_the_ending": 1, "outer_planes_before_relaxing": "LuTiO₂, O₂ at 0.6 Å, Lu₂Ti₂O₆ at 2.0 Å (the cut goes through a plane of Lu₂Ti₂O₄, and leaves it partly filled, with LuTiO₂)", "on_the_relaxed_bare_face": "each element's outermost atom lies at a depth of 0.0 Å for O, 0.3 Å for Ti and 0.3 Å for Lu", "hse06_gap_eV": 4.27, "r2scan_rvv10_gap_without_spin_orbit_coupling_eV": 3.05, "spin_orbit_coupling_included": true, "bare_ionisation_energy_eV": 7.09, "bare_electron_affinity_eV": 2.82}, "film": {"formula": "BAs", "space_group": "F-43m", "lattice_lengths_A": [4.78, 4.78, 4.78], "face": "(110)", "cells_in_the_ending": 1, "outer_planes_before_relaxing": "BAs, BAs at 1.7 Å", "on_the_relaxed_bare_face": "each element's outermost atom lies at a depth of 0.0 Å for As and 0.5 Å for B", "note": "The lattice lengths are the unstrained crystal's, and the bare levels the strained film's.", "hse06_gap_eV": 1.75, "r2scan_rvv10_gap_without_spin_orbit_coupling_eV": 1.34, "spin_orbit_coupling_included": true, "bare_ionisation_energy_eV": 5.7, "bare_electron_affinity_eV": 3.95}, "fit": "4 cells of BAs(110) on 1 of Lu₂Ti₂O₇(110), with [1-10] along [1-10], in 69.8 Å² and 244 atoms; the film is strained by +3.9% and +3.9% in the plane and −0.9% along its normal", "values": {"valence_offset_eV": 3.3, "conduction_offset_eV": 0.78, "work_of_separation_J_per_m2": 1.09, "shortest_distance_across_A": 1.46, "interface_dipole_eV": 1.91, "alignment": "staggered (type II), with the lower conduction edge in Lu₂Ti₂O₇ and the higher valence edge in BAs"}, "standard_errors": {}, "definitions": {"valence_offset_eV": "The film's valence edge less the substrate's.", "conduction_offset_eV": "The film's conduction edge less the substrate's.", "work_of_separation_J_per_m2": "The energy to part the interface into two relaxed slabs, with the film still strained.", "shortest_distance_across_A": "The shortest distance between an atom of the substrate and one of the film.", "interface_dipole_eV": "How far joining raises the film's levels against the substrate's, from where a common vacuum level puts them."}, "search": ["the learned potential PET-MAD, with D3's dispersion, relaxed 32 placings, and has a work of separation of 1.25 J/m² for this one", "Lu₂Ti₂O₇ ends, before relaxing and in one cell of its face, in LuTiO₂, O₂ at 0.6 Å, Lu₂Ti₂O₆ at 2.0 Å (the cut goes through a plane of Lu₂Ti₂O₄, and leaves it partly filled, with LuTiO₂)", "BAs ends, before relaxing and in one cell of its face, in BAs, BAs at 1.7 Å"], "other_endings": [], "bonding": "shortest distance across 1.46 Å (B–O, the film's atom first); contacts within 1.17 times their covalent radii and 0.7 Å of both atoms' shortest: B–O 2.9 per nm² at 1.46 Å, As–Lu 1.4 per nm² at 2.81 Å, As–Ti 1.4 per nm² at 2.85 Å", "structure": {"cell_A": [[7.027, 0.0, 0.0], [0.0, 9.937, 0.0], [0.0, 0.0, 60.48]], "symbols": "O O Lu Ti O O Lu Lu Ti Ti O O O O O O O O O O Lu Lu Ti Ti O O O O Lu Lu Ti Ti O O O O O O O O O O Lu Lu Ti Ti O O O O Lu Lu Ti Ti O O O O O O O O O O Lu Lu Ti Ti O O O O Lu Lu Ti Ti O O O O O O O O O O Lu Lu Ti Ti O O O O Lu Lu Ti Ti O O O O O O O O O O Lu Lu Ti Ti O O O O Lu Lu Ti Ti O O O O O O O O Lu Ti O O B As B As B As B As B As B As B As B As B As B As B As B As B As B As B As B As B As B As B As B As B As B As B As B As B As B As B As B As B As B As B As B As B As B As B As B As B As B As B As B As B As B As B As B As B As B As B As B As B As B As B As B As B As B As B As B As", "substrate_atoms": 132, "positions_from_the_learned_potential_A": [[1.92, 7.41, 7.66], [5.1, 7.41, 7.66], [7.02, 8.84, 7.99], [3.51, 8.39, 7.96], [4.9, 9.9, 8.14], [2.13, 9.89, 8.13], [5.26, 6.29, 9.64], [1.76, 6.29, 9.64], [5.19, 1.1, 9.58], [1.84, 1.09, 9.58], [7.02, 7.7, 9.7], [3.51, 5.11, 9.6], [3.51, 1.99, 9.47], [0.0, 0.98, 9.1], [3.51, 7.9, 9.68], [7.02, 4.83, 9.48], [5.1, 9.93, 11.03], [5.56, 2.56, 10.91], [1.47, 2.56, 10.91], [1.92, 9.93, 11.03], [3.51, 3.63, 11.07], [0.0, 8.56, 11.61], [3.51, 8.68, 11.51], [7.03, 3.84, 11.04], [2.08, 7.5, 11.74], [1.42, 5.02, 11.67], [5.6, 5.02, 11.67], [4.95, 7.5, 11.74], [1.7, 1.4, 13.11], [5.33, 1.4, 13.11], [1.77, 6.14, 13.16], [5.27, 6.14, 13.16], [3.51, 2.57, 13.06], [7.02, 0.06, 13.18], [0.0, 7.04, 13.18], [3.51, 5.46, 13.18], [7.03, 2.93, 13.1], [3.51, 9.61, 13.09], [1.47, 4.97, 14.61], [2.05, 7.45, 14.61], [4.98, 7.45, 14.61], [5.56, 4.97, 14.61], [0.0, 8.69, 14.9], [3.51, 3.73, 14.9], [0.0, 3.73, 14.9], [3.51, 8.69, 14.9], [5.56, 2.48, 15.19], [4.98, 0.0, 15.19], [2.05, 0.0, 15.19], [1.47, 2.48, 15.19], [5.27, 6.21, 16.66], [1.76, 6.21, 16.66], [5.27, 1.24, 16.66], [1.76, 1.24, 16.66], [0.0, 7.45, 16.66], [3.51, 4.97, 16.66], [3.51, 2.08, 16.66], [0.0, 0.41, 16.66], [3.51, 7.86, 16.66], [0.0, 4.56, 16.66], [4.98, 0.0, 18.13], [5.56, 2.48, 18.13], [1.47, 2.48, 18.13], [2.05, 0.0, 18.13], [3.51, 3.73, 18.42], [0.0, 8.69, 18.42], [3.51, 8.69, 18.42], [0.0, 3.73, 18.42], [2.05, 7.45, 18.7], [1.47, 4.97, 18.7], [5.56, 4.97, 18.7], [4.98, 7.45, 18.7], [1.76, 1.24, 20.17], [5.27, 1.24, 20.17], [1.76, 6.21, 20.17], [5.27, 6.21, 20.17], [3.51, 2.48, 20.17], [0.0, 0.0, 20.17], [0.0, 7.04, 20.17], [3.51, 5.38, 20.17], [0.0, 2.89, 20.17], [3.51, 9.53, 20.17], [1.47, 4.97, 21.64], [2.05, 7.45, 21.64], [4.98, 7.45, 21.64], [5.56, 4.97, 21.64], [0.0, 8.69, 21.93], [3.51, 3.73, 21.93], [0.0, 3.73, 21.93], [3.51, 8.69, 21.93], [5.56, 2.48, 22.22], [4.98, 0.0, 22.22], [2.05, 0.0, 22.22], [1.47, 2.48, 22.22], [5.22, 6.32, 23.64], [1.82, 6.34, 23.65], [5.28, 1.2, 23.63], [1.74, 1.19, 23.63], [0.0, 7.49, 23.73], [3.51, 4.99, 23.66], [3.51, 2.08, 23.69], [7.03, 0.46, 23.69], [3.52, 7.9, 23.72], [7.02, 4.54, 23.77], [4.94, 0.06, 25.17], [5.59, 2.5, 25.18], [1.43, 2.5, 25.18], [2.08, 0.06, 25.17], [3.51, 3.59, 25.28], [0.0, 8.66, 25.63], [3.51, 8.82, 25.71], [7.02, 3.68, 25.4], [2.02, 7.54, 25.81], [1.61, 4.96, 25.76], [5.41, 4.96, 25.76], [5.0, 7.54, 25.82], [1.76, 1.25, 27.13], [5.26, 1.25, 27.12], [1.7, 6.16, 27.11], [5.33, 6.16, 27.11], [3.51, 2.69, 27.23], [7.02, 0.11, 27.19], [0.0, 6.98, 27.31], [3.52, 6.07, 27.67], [7.02, 2.87, 27.35], [3.51, 9.75, 27.3], [1.42, 4.9, 28.5], [5.61, 4.9, 28.5], [3.51, 4.05, 28.9], [7.02, 3.77, 28.95], [5.37, 2.68, 29.65], [1.66, 2.67, 29.64], [0.01, 4.2, 52.34], [5.28, 3.21, 52.82], [5.28, 6.93, 51.09], [0.01, 5.76, 51.09], [0.0, 4.44, 49.41], [5.27, 3.21, 49.41], [5.27, 1.97, 47.73], [0.0, 5.71, 47.73], [0.0, 4.45, 46.06], [5.27, 3.22, 46.06], [5.27, 1.97, 44.38], [0.0, 5.71, 44.38], [0.0, 4.45, 42.71], [5.27, 3.22, 42.71], [5.27, 6.94, 41.03], [0.0, 5.71, 41.03], [0.0, 4.45, 39.36], [5.27, 3.22, 39.36], [5.27, 1.97, 37.68], [0.0, 5.71, 37.68], [0.0, 4.45, 36.01], [5.27, 3.22, 36.01], [5.27, 1.96, 34.33], [0.0, 5.69, 34.35], [0.01, 4.39, 32.72], [5.28, 3.18, 32.63], [5.3, 1.9, 30.87], [0.0, 5.71, 31.06], [0.01, 9.17, 52.34], [5.28, 8.18, 52.82], [5.28, 1.97, 51.09], [0.01, 0.79, 51.09], [0.0, 9.41, 49.41], [5.27, 8.18, 49.41], [5.27, 6.94, 47.73], [0.0, 0.74, 47.73], [0.0, 9.42, 46.06], [5.27, 8.19, 46.06], [5.27, 6.94, 44.38], [0.0, 0.74, 44.38], [0.0, 9.42, 42.71], [5.27, 8.19, 42.71], [5.27, 1.97, 41.03], [0.0, 0.74, 41.03], [0.0, 9.42, 39.36], [5.27, 8.19, 39.36], [5.27, 6.94, 37.68], [0.0, 0.74, 37.68], [0.0, 9.42, 36.01], [5.27, 8.19, 36.01], [5.27, 6.92, 34.34], [0.0, 0.75, 34.34], [0.0, 9.48, 32.65], [5.28, 8.31, 32.67], [5.29, 6.73, 31.46], [0.0, 0.66, 30.95], [3.52, 4.2, 52.34], [1.76, 3.21, 52.82], [1.76, 6.93, 51.09], [3.52, 5.76, 51.09], [3.51, 4.44, 49.41], [1.76, 3.21, 49.41], [1.76, 1.97, 47.73], [3.52, 5.71, 47.73], [3.52, 4.45, 46.06], [1.76, 3.22, 46.06], [1.76, 1.97, 44.38], [3.52, 5.71, 44.38], [3.52, 4.45, 42.71], [1.76, 3.22, 42.71], [1.76, 6.94, 41.03], [3.52, 5.71, 41.03], [3.52, 4.45, 39.36], [1.76, 3.22, 39.36], [1.76, 1.97, 37.68], [3.52, 5.71, 37.68], [3.52, 4.45, 36.01], [1.76, 3.22, 36.01], [1.76, 1.96, 34.32], [3.52, 5.68, 34.35], [3.52, 4.38, 32.71], [1.76, 3.18, 32.63], [1.73, 1.9, 30.86], [3.51, 5.78, 31.11], [3.52, 9.17, 52.34], [1.76, 8.18, 52.82], [1.76, 1.97, 51.09], [3.52, 0.79, 51.09], [3.51, 9.41, 49.41], [1.76, 8.18, 49.41], [1.76, 6.94, 47.73], [3.52, 0.74, 47.73], [3.52, 9.42, 46.06], [1.76, 8.19, 46.06], [1.76, 6.94, 44.38], [3.52, 0.74, 44.38], [3.52, 9.42, 42.71], [1.76, 8.19, 42.71], [1.76, 1.97, 41.03], [3.52, 0.74, 41.03], [3.52, 9.42, 39.36], [1.76, 8.19, 39.36], [1.76, 6.94, 37.68], [3.52, 0.74, 37.68], [3.52, 9.42, 36.01], [1.76, 8.19, 36.01], [1.76, 6.92, 34.34], [3.52, 0.75, 34.33], [3.52, 9.5, 32.61], [1.76, 8.31, 32.67], [1.74, 6.73, 31.46], [3.52, 0.71, 30.9]], "relaxed_positions_A": [[1.92, 7.41, 7.66], [5.1, 7.41, 7.66], [7.02, 8.84, 7.99], [3.51, 8.39, 7.96], [4.9, 9.9, 8.14], [2.13, 9.89, 8.13], [5.26, 6.29, 9.64], [1.76, 6.29, 9.64], [5.19, 1.1, 9.58], [1.84, 1.09, 9.58], [7.02, 7.7, 9.7], [3.51, 5.11, 9.6], [3.51, 1.99, 9.47], [0.0, 0.98, 9.1], [3.51, 7.9, 9.68], [7.02, 4.83, 9.48], [5.1, 9.93, 11.03], [5.56, 2.56, 10.91], [1.47, 2.56, 10.91], [1.92, 9.93, 11.03], [3.51, 3.63, 11.07], [0.0, 8.56, 11.61], [3.51, 8.68, 11.51], [7.03, 3.84, 11.04], [2.08, 7.5, 11.74], [1.42, 5.02, 11.67], [5.6, 5.02, 11.67], [4.95, 7.5, 11.74], [1.7, 1.4, 13.11], [5.33, 1.4, 13.11], [1.77, 6.14, 13.16], [5.27, 6.14, 13.16], [3.51, 2.57, 13.06], [7.02, 0.06, 13.18], [0.0, 7.04, 13.18], [3.51, 5.46, 13.18], [7.03, 2.93, 13.1], [3.51, 9.61, 13.09], [1.47, 4.97, 14.61], [2.05, 7.45, 14.61], [4.98, 7.45, 14.61], [5.56, 4.97, 14.61], [0.0, 8.69, 14.9], [3.51, 3.73, 14.9], [0.0, 3.73, 14.9], [3.51, 8.69, 14.9], [5.56, 2.48, 15.19], [4.98, 0.0, 15.19], [2.05, 0.0, 15.19], [1.47, 2.48, 15.19], [5.27, 6.21, 16.66], [1.76, 6.21, 16.66], [5.27, 1.24, 16.66], [1.76, 1.24, 16.66], [0.0, 7.45, 16.66], [3.51, 4.97, 16.66], [3.51, 2.08, 16.66], [0.0, 0.41, 16.66], [3.51, 7.86, 16.66], [0.0, 4.56, 16.66], [4.98, 0.0, 18.13], [5.56, 2.48, 18.13], [1.47, 2.48, 18.13], [2.05, 0.0, 18.13], [3.51, 3.73, 18.42], [0.0, 8.69, 18.42], [3.51, 8.69, 18.42], [0.0, 3.73, 18.42], [2.05, 7.45, 18.7], [1.47, 4.97, 18.7], [5.56, 4.97, 18.7], [4.98, 7.45, 18.7], [1.76, 1.24, 20.17], [5.27, 1.24, 20.17], [1.76, 6.21, 20.17], [5.27, 6.21, 20.17], [3.51, 2.48, 20.17], [0.0, 0.0, 20.17], [0.0, 7.04, 20.17], [3.51, 5.38, 20.17], [0.0, 2.89, 20.17], [3.51, 9.53, 20.17], [1.47, 4.97, 21.64], [2.05, 7.45, 21.64], [4.98, 7.45, 21.64], [5.56, 4.97, 21.64], [0.0, 8.69, 21.93], [3.51, 3.73, 21.93], [0.0, 3.73, 21.93], [3.51, 8.69, 21.93], [5.56, 2.48, 22.22], [4.98, 0.0, 22.22], [2.05, 0.0, 22.22], [1.47, 2.48, 22.22], [5.21, 6.33, 23.66], [1.83, 6.33, 23.66], [5.28, 1.2, 23.65], [1.74, 1.2, 23.65], [0.0, 7.47, 23.69], [3.51, 5.0, 23.63], [3.51, 2.1, 23.67], [7.03, 0.43, 23.66], [3.51, 7.87, 23.68], [7.02, 4.54, 23.74], [4.93, 0.06, 25.14], [5.58, 2.48, 25.18], [1.45, 2.48, 25.18], [2.1, 0.06, 25.14], [3.51, 3.59, 25.26], [0.0, 8.61, 25.6], [3.51, 8.79, 25.69], [7.03, 3.68, 25.4], [2.01, 7.54, 25.74], [1.64, 4.96, 25.68], [5.39, 4.96, 25.68], [5.02, 7.54, 25.75], [1.76, 1.25, 27.06], [5.26, 1.24, 27.06], [1.7, 6.13, 27.08], [5.33, 6.13, 27.08], [3.51, 2.68, 27.19], [7.03, 0.14, 27.06], [0.0, 6.98, 27.22], [3.51, 6.05, 27.6], [7.03, 2.84, 27.32], [3.51, 9.76, 27.25], [1.42, 4.87, 28.41], [5.61, 4.87, 28.41], [3.51, 4.05, 28.86], [7.03, 3.71, 28.99], [5.35, 2.77, 29.67], [1.68, 2.76, 29.67], [0.0, 4.2, 52.33], [5.28, 3.22, 52.81], [5.27, 6.94, 51.08], [0.0, 5.77, 51.08], [0.0, 4.45, 49.4], [5.27, 3.21, 49.4], [5.27, 1.97, 47.72], [0.0, 5.71, 47.72], [0.0, 4.46, 46.05], [5.27, 3.23, 46.05], [5.27, 1.97, 44.37], [0.0, 5.71, 44.37], [0.0, 4.46, 42.7], [5.27, 3.23, 42.7], [5.27, 6.94, 41.02], [0.0, 5.71, 41.02], [0.0, 4.46, 39.35], [5.27, 3.23, 39.35], [5.27, 1.97, 37.67], [0.0, 5.71, 37.67], [0.0, 4.46, 36.0], [5.27, 3.23, 36.0], [5.27, 1.96, 34.32], [0.0, 5.7, 34.33], [0.0, 4.39, 32.72], [5.27, 3.18, 32.63], [5.3, 1.93, 30.86], [0.0, 5.69, 31.03], [0.0, 9.17, 52.33], [5.28, 8.18, 52.81], [5.27, 1.97, 51.08], [0.0, 0.8, 51.08], [0.0, 9.42, 49.4], [5.27, 8.18, 49.4], [5.27, 6.94, 47.72], [0.0, 0.74, 47.72], [0.0, 9.42, 46.05], [5.27, 8.19, 46.05], [5.27, 6.94, 44.37], [0.0, 0.74, 44.37], [0.0, 9.42, 42.7], [5.27, 8.19, 42.7], [5.27, 1.97, 41.02], [0.0, 0.74, 41.02], [0.0, 9.42, 39.35], [5.27, 8.19, 39.35], [5.27, 6.94, 37.67], [0.0, 0.74, 37.67], [0.0, 9.42, 36.0], [5.27, 8.19, 36.0], [5.27, 6.93, 34.32], [0.0, 0.75, 34.33], [0.0, 9.49, 32.62], [5.28, 8.31, 32.65], [5.29, 6.73, 31.45], [0.0, 0.67, 30.87], [3.52, 4.2, 52.33], [1.76, 3.22, 52.81], [1.76, 6.94, 51.08], [3.52, 5.77, 51.08], [3.51, 4.45, 49.4], [1.76, 3.21, 49.4], [1.76, 1.97, 47.72], [3.52, 5.71, 47.72], [3.52, 4.46, 46.05], [1.76, 3.23, 46.05], [1.76, 1.97, 44.37], [3.52, 5.71, 44.37], [3.52, 4.46, 42.7], [1.76, 3.23, 42.7], [1.76, 6.94, 41.02], [3.52, 5.71, 41.02], [3.52, 4.46, 39.35], [1.76, 3.23, 39.35], [1.76, 1.97, 37.67], [3.52, 5.71, 37.67], [3.52, 4.46, 36.0], [1.76, 3.23, 36.0], [1.76, 1.96, 34.32], [3.52, 5.7, 34.34], [3.52, 4.39, 32.72], [1.76, 3.18, 32.63], [1.73, 1.93, 30.86], [3.52, 5.76, 31.08], [3.52, 9.17, 52.33], [1.76, 8.18, 52.81], [1.76, 1.97, 51.08], [3.52, 0.8, 51.08], [3.51, 9.42, 49.4], [1.76, 8.18, 49.4], [1.76, 6.94, 47.72], [3.52, 0.74, 47.72], [3.52, 9.42, 46.05], [1.76, 8.19, 46.05], [1.76, 6.94, 44.37], [3.52, 0.74, 44.37], [3.52, 9.42, 42.7], [1.76, 8.19, 42.7], [1.76, 1.97, 41.02], [3.52, 0.74, 41.02], [3.52, 9.42, 39.35], [1.76, 8.19, 39.35], [1.76, 6.94, 37.67], [3.52, 0.74, 37.67], [3.52, 9.42, 36.0], [1.76, 8.19, 36.0], [1.76, 6.93, 34.32], [3.52, 0.75, 34.31], [3.52, 9.51, 32.58], [1.75, 8.31, 32.65], [1.74, 6.73, 31.45], [3.52, 0.72, 30.82]], "largest_force_eV_per_A": 0.073}, "notes_on_the_results": {"warnings": ["Lu₂Ti₂O₇'s bare levels, and so the dipole, are those of its partly filled plane, and may be far from a real surface's. So may the line-up, where the crystals hardly bond.", "In the slab of BAs, the elements' potentials have shifted from the bulk's by amounts that differ by 0.25 eV, and their mean places its edges."]}, "run_times": ["structure search with the learned potential PET-MAD and D3 (244 atoms): 869 s on 16 vCPUs (Intel Xeon).", "r²SCAN+rVV10 potentials and edges of a bulk crystal in our DFT code (22 atoms): 30 s on 16 vCPUs (AMD EPYC).", "HSE06 band edges of a bulk crystal in our DFT code (22 atoms): 35 s on 60 vCPUs (AMD EPYC).", "r²SCAN+rVV10 potentials and edges of a bulk crystal in our DFT code (2 atoms): 4 s on 16 vCPUs (AMD EPYC).", "HSE06 band edges of a bulk crystal in our DFT code (2 atoms): 8 s on 16 vCPUs (Intel Xeon).", "r²SCAN+rVV10 relaxation of a slab in our DFT code, 2 runs (132 to 244 atoms): 426 to 2,494 s each on 16 vCPUs (AMD EPYC).", "r²SCAN+rVV10 single point of a slab in our DFT code, 2 runs (132 to 244 atoms): 164 to 4,050 s each on 16 vCPUs (AMD EPYC).", "r²SCAN+rVV10 relaxation of a slab in our DFT code (112 atoms): 76 s on 16 vCPUs (AMD EPYC).", "r²SCAN+rVV10 single point of a slab in our DFT code (112 atoms): 71 s on 16 vCPUs (AMD EPYC)."]}